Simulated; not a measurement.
{"material": "Pm-3m RbAu(110) on Fm-3m KI(110)", "family": "junctions of semiconductors and insulators", "design": {"substrate": "KI", "film": "RbAu", "fit": 1}, "method": "One abrupt interface between two stoichiometric slabs in vacuum, at 0 K, with the film strained to the substrate. Indices are on the axes of each space group's standard setting. Each crystal was relaxed beforehand in r²SCAN+rVV10 in VASP. The learned potential PET-MAD ranked its faces and endings, and with D3 chose the arrangement, and but for magnetic metals and some other magnets set the film's thinning and inner displacements and each slab's far face, which DFT holds as they are. r²SCAN+rVV10 in our DFT code (PAW, 480 eV, dipole correction) relaxed up to 6 Å on each side of the interface, and the same atoms of each slab alone, for up to three pairs of endings. The values are those of the pair with the highest work of separation less the cost of its two cuts, which is the potential's less what the bare slabs gain in DFT. Band edges are those of the unstrained bulk crystals in HSE06, plus any spin–orbit shift from r²SCAN in VASP, lined up by the atoms' potentials in each slab's middle, and followed to the interface along any field there.", "check_against_measurements": {"summary": "The valence offsets were compared with published measurements on 103 pairs, whatever face was measured, and the conduction offsets on 40, many of them derived from measured gaps. They were 0.91 and 0.93 eV off (root mean square). Half of the valence offsets were within 0.38 eV, but 19 missed by over 1 eV, and the worst by 3.9 eV. Sorted afterwards, those with a face that is said to be made neutral by a partly filled plane, or with a warning of a field, did no better than predicting no change, and those with a gap of over 6 eV were about 1.2 eV off. The work and the dipole are unchecked. About a fifth of the library was added after this comparison: most of its magnets, ordered alloys and semimetals, every crystal of over 24 atoms, and those with Pr, Nd or a noble gas.", "properties": {"valence offset": {"bar": "missed, with a mean error in a change of 0.92 eV, against a bar of 0.35 and 1.76 for predicting no change", "least_change_taken_as_resolved": "0.95 eV"}, "conduction offset": {"bar": "missed, with a mean error in a change of 0.70 eV, against a bar of 0.35 and 1.42 for predicting no change", "least_change_taken_as_resolved": "0.95 eV"}}}, "known_limit": "Our DFT code often warns that a k-mesh, which is shifted off Γ, lacks the crystal's symmetry. For 107 bulk crystals with that warning, the HSE06 gaps were within 0.1 eV of VASP's. Its effect on the slabs is untested.", "warnings": ["Nothing tests how far the two crystals would react in time, or whether this interface could be grown. Other faces, endings or oxygen contents can give very different values."], "substrate": {"formula": "KI", "space_group": "Fm-3m", "lattice_lengths_A": [7.013, 7.013, 7.013], "face": "(110)", "cells_in_the_ending": 1, "outer_planes_before_relaxing": "KI, KI at 2.5 Å", "on_the_relaxed_bare_face": "each element's outermost atom lies at a depth of 0.0 Å for I and 0.1 Å for K", "hse06_gap_eV": 4.71, "r2scan_rvv10_gap_without_spin_orbit_coupling_eV": 4.57, "spin_orbit_coupling_included": true, "bare_ionisation_energy_eV": 5.93, "bare_electron_affinity_eV": 1.22}, "film": {"formula": "RbAu", "space_group": "Pm-3m", "lattice_lengths_A": [4.047, 4.047, 4.047], "face": "(110)", "cells_in_the_ending": 1, "outer_planes_before_relaxing": "RbAu, RbAu at 2.9 Å", "on_the_relaxed_bare_face": "each element's outermost atom lies at a depth of 0.0 Å for Rb and 0.2 Å for Au", "note": "The lattice lengths are the unstrained crystal's, and the bare levels the strained film's.", "hse06_gap_eV": 0.18, "r2scan_rvv10_gap_without_spin_orbit_coupling_eV": 0.38, "spin_orbit_coupling_included": true, "bare_ionisation_energy_eV": 2.88, "bare_electron_affinity_eV": 2.7}, "fit": "3 cells of RbAu(110) on 2 of KI(110), with [1-11] along [001], in 69.6 Å² and 80 atoms; the film is strained by +0.1% and +0.1% in the plane and +0.2% along its normal", "values": {"valence_offset_eV": 2.56, "conduction_offset_eV": -1.97, "work_of_separation_J_per_m2": 0.36, "shortest_distance_across_A": 3.35, "interface_dipole_eV": -0.49, "alignment": "straddling (type I), with the lower conduction edge in RbAu and the higher valence edge in RbAu"}, "standard_errors": {}, "definitions": {"valence_offset_eV": "The film's valence edge less the substrate's.", "conduction_offset_eV": "The film's conduction edge less the substrate's.", "work_of_separation_J_per_m2": "The energy to part the interface into two relaxed slabs, with the film still strained.", "shortest_distance_across_A": "The shortest distance between an atom of the substrate and one of the film.", "interface_dipole_eV": "How far joining raises the film's levels against the substrate's, from where a common vacuum level puts them."}, "search": ["the learned potential PET-MAD, with D3's dispersion, relaxed 32 placings, and has a work of separation of 0.37 J/m² for this one", "KI ends, before relaxing and in one cell of its face, in KI, KI at 2.5 Å", "RbAu ends, before relaxing and in one cell of its face, in RbAu, RbAu at 2.9 Å"], "other_endings": [], "bonding": "shortest distance across 3.35 Å (Au–K, the film's atom first); contacts within 1.17 times their covalent radii and 0.7 Å of both atoms' shortest: Au–K 5.8 per nm² at 3.35–3.66 Å, Rb–I 5.8 per nm² at 3.58–3.77 Å, Rb–K 2.9 per nm² at 3.86–3.95 Å", "structure": {"cell_A": [[0.0, 7.013, 0.0], [-9.918, 0.0, 0.0], [0.0, 0.0, 53.76]], "symbols": "K I K I K I K I K I K I K I K I K I K I K I K I K I K I K I K I Rb Au Rb Au Rb Au Rb Au Rb Au Rb Au Rb Au Rb Au Rb Au Rb Au Rb Au Rb Au Rb Au Rb Au Rb Au Rb Au Rb Au Rb Au Rb Au Rb Au Rb Au Rb Au Rb Au Rb Au", "substrate_atoms": 32, "positions_from_the_learned_potential_A": [[-2.48, 3.5, 6.83], [-2.48, 0.0, 6.72], [-4.96, 0.0, 9.14], [-4.96, 3.51, 9.18], [-2.48, 3.51, 11.66], [-2.48, 0.0, 11.66], [-4.96, 0.0, 14.14], [-4.96, 3.51, 14.14], [-2.48, 3.51, 16.61], [-2.48, 0.0, 16.61], [-4.96, 0.0, 19.09], [-4.96, 3.51, 19.09], [-2.48, 3.5, 21.61], [-2.44, 0.01, 21.75], [-5.17, 6.46, 23.98], [-5.11, 2.99, 23.91], [-7.44, 3.5, 6.83], [-7.43, 0.0, 6.72], [-9.91, 0.0, 9.14], [-0.0, 3.51, 9.18], [-7.44, 3.51, 11.66], [-7.44, 0.0, 11.66], [-9.92, 0.0, 14.14], [0.0, 3.51, 14.14], [-7.44, 3.51, 16.61], [-7.44, 0.0, 16.61], [-9.92, 0.0, 19.09], [-9.92, 3.51, 19.09], [-7.45, 3.53, 21.44], [-7.45, 0.02, 21.49], [-9.63, 0.61, 24.08], [-9.79, 4.08, 23.92], [-9.23, 1.22, 47.04], [-2.62, 0.05, 46.86], [-0.97, 5.89, 44.11], [-0.96, 2.39, 44.19], [-9.24, 1.21, 41.3], [-2.62, 0.04, 41.3], [-0.97, 5.88, 38.44], [-0.97, 2.38, 38.44], [-9.24, 1.21, 35.57], [-2.62, 0.04, 35.57], [-0.97, 5.88, 32.7], [-0.97, 2.38, 32.7], [-9.15, 1.04, 29.81], [-2.6, 0.07, 29.81], [-1.06, 5.5, 27.02], [-0.88, 1.95, 27.15], [-2.62, 3.56, 47.04], [-5.92, 2.39, 46.86], [-4.27, 1.21, 44.11], [-4.27, 4.73, 44.19], [-2.62, 3.55, 41.3], [-5.93, 2.38, 41.3], [-4.28, 1.21, 38.44], [-4.28, 4.71, 38.44], [-2.62, 3.55, 35.57], [-5.93, 2.38, 35.57], [-4.28, 1.21, 32.7], [-4.28, 4.71, 32.7], [-2.62, 3.57, 29.87], [-5.99, 2.54, 29.89], [-4.19, 1.68, 27.1], [-4.55, 5.31, 27.12], [-5.92, 5.89, 47.04], [-9.23, 4.73, 46.86], [-7.58, 3.55, 44.11], [-7.57, 0.05, 44.19], [-5.93, 5.88, 41.3], [-9.24, 4.71, 41.3], [-7.58, 3.55, 38.44], [-7.58, 0.04, 38.44], [-5.93, 5.88, 35.57], [-9.24, 4.71, 35.57], [-7.58, 3.55, 32.7], [-7.58, 0.04, 32.7], [-5.94, 6.0, 29.94], [-9.15, 4.54, 29.83], [-7.55, 3.41, 26.74], [-7.21, 6.86, 26.81]], "relaxed_positions_A": [[-2.48, 3.5, 6.83], [-2.48, 0.0, 6.72], [-4.96, 0.0, 9.14], [-4.96, 3.51, 9.18], [-2.48, 3.51, 11.66], [-2.48, 0.0, 11.66], [-4.96, 0.0, 14.14], [-4.96, 3.51, 14.14], [-2.48, 3.51, 16.61], [-2.48, 0.0, 16.61], [-4.96, 0.0, 19.09], [-4.96, 3.51, 19.09], [-2.48, 3.5, 21.64], [-2.45, 0.0, 21.72], [-5.17, 6.46, 24.0], [-5.12, 2.99, 23.91], [-7.44, 3.5, 6.83], [-7.43, 0.0, 6.72], [-9.91, 0.0, 9.14], [-0.0, 3.51, 9.18], [-7.44, 3.51, 11.66], [-7.44, 0.0, 11.66], [-9.92, 0.0, 14.14], [0.0, 3.51, 14.14], [-7.44, 3.51, 16.61], [-7.44, 0.0, 16.61], [-9.92, 0.0, 19.09], [-9.92, 3.51, 19.09], [-7.45, 3.53, 21.47], [-7.45, 0.02, 21.48], [-9.63, 0.59, 24.12], [-9.8, 4.06, 23.93], [-9.22, 1.22, 47.05], [-2.61, 0.05, 46.87], [-0.96, 5.89, 44.12], [-0.96, 2.39, 44.2], [-9.23, 1.2, 41.31], [-2.62, 0.04, 41.31], [-0.96, 5.88, 38.45], [-0.96, 2.37, 38.45], [-9.23, 1.2, 35.58], [-2.62, 0.04, 35.58], [-0.96, 5.88, 32.71], [-0.96, 2.37, 32.71], [-9.15, 1.03, 29.83], [-2.59, 0.07, 29.79], [-1.07, 5.49, 27.05], [-0.87, 1.94, 27.13], [-2.61, 3.55, 47.05], [-5.92, 2.39, 46.87], [-4.27, 1.21, 44.12], [-4.26, 4.72, 44.2], [-2.62, 3.54, 41.31], [-5.92, 2.37, 41.31], [-4.27, 1.2, 38.45], [-4.27, 4.71, 38.45], [-2.62, 3.54, 35.58], [-5.92, 2.37, 35.58], [-4.27, 1.2, 32.71], [-4.27, 4.71, 32.71], [-2.61, 3.57, 29.9], [-6.0, 2.54, 29.87], [-4.18, 1.68, 27.11], [-4.55, 5.31, 27.09], [-5.92, 5.89, 47.05], [-9.22, 4.73, 46.87], [-7.57, 3.55, 44.12], [-7.57, 0.05, 44.2], [-5.92, 5.88, 41.31], [-9.23, 4.71, 41.31], [-7.58, 3.54, 38.45], [-7.58, 0.04, 38.45], [-5.92, 5.88, 35.58], [-9.23, 4.71, 35.58], [-7.58, 3.54, 32.71], [-7.58, 0.04, 32.71], [-5.94, 6.0, 29.94], [-9.13, 4.52, 29.8], [-7.55, 3.41, 26.75], [-7.21, 6.84, 26.75]], "largest_force_eV_per_A": 0.031}, "run_times": ["structure search with the learned potential PET-MAD and D3 (80 atoms): 81 s on 16 vCPUs (AMD EPYC).", "r²SCAN+rVV10 potentials and edges of a bulk crystal in our DFT code, 2 runs (2 atoms): 3 to 4 s each on 16 vCPUs (AMD EPYC).", "HSE06 band edges of a bulk crystal in our DFT code, 2 runs (2 atoms): 4 to 7 s each on 16 vCPUs (AMD EPYC).", "r²SCAN+rVV10 relaxation of a slab in our DFT code, 3 runs (32 to 80 atoms): 16 to 74 s each on 16 vCPUs (AMD EPYC).", "r²SCAN+rVV10 single point of a slab in our DFT code, 3 runs (32 to 80 atoms): 23 to 94 s each on 16 vCPUs (AMD EPYC)."]}